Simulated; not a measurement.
{"formula": "La3AuSnSe7", "space_group": "P6_3", "property": "orbital make-up of the electronic states", "method": {"name": "r²SCAN+rVV10, with Löwdin's projections of the states", "program": "our DFT code", "known_error": "In our tests on 61 crystals, our DFT code and VASP agreed within 0.05 eV on a centre and 1 point on a share nine times in ten, but another choice of orbitals often changes a share by 10 to 60% of itself, and typically moves a centre by 0.1 eV, or by 0.3 for an early metal's d and 0.7 for a metal's p."}, "notes": ["Our DFT code projects the states on free atoms' orbitals, made orthogonal by Löwdin's method, and our own script averages over energy, so counts and shares are approximate.", "A shell's centre is the mean energy of the middle 80% of its filled states, over all its element's atoms, and its marks are the means around their 10% and 90% points. Its count includes its share of the bonds, so a formally empty shell has one too.", "Energies are from the valence-band top, and states are counted down to −12 eV, or −17 for La 5d, Sn 5s, Sn 5p and Se 4p. A shell may have gaps between its marks, so its centre is a mean and needn't be a level. Weight in a distant band can pull a mark far out, and the centre too.", "The shares of the highest filled and the lowest empty state are means over any states that are degenerate with them. Those within 0.3 eV can differ, since a flatter band nearby can outweigh that state.", "The rest of the states lies in shells that aren't named, such as most elements' outer s, or in no orbital, as between the atoms. Most metals' empty p shells aren't projected on, so their neighbours' counts and shares take in part of that weight.", "The d shell of La is wide enough to take in part of the neighbours' states, so its weight in the filled states can be too high.", "The f shell of La is empty in the free atom, so its count is mixed in from other states, and its weight in the filled states depends much on the projection.", "r²SCAN puts the empty f levels of La too low, so their share of the lowest empty states can be too high.", "These states are calculated without spin–orbit coupling, which would split Au 5d, Se 4p and Sn 5p.", "The remaining notes are on the crystal's structure and ground state.", "The gap in r²SCAN+rVV10 is typically 20 to 30% too narrow, by our tests."], "values": {"filled_shells": {"La 5d": {"electrons_per_atom": 1.8, "centre_eV": null, "lower_mark_eV": null, "upper_mark_eV": -0.9}, "La 4f": {"electrons_per_atom": 0.2, "centre_eV": -1.3, "lower_mark_eV": -3.2, "upper_mark_eV": -0.3}, "Au 5d": {"electrons_per_atom": 9.5, "centre_eV": -3.47, "lower_mark_eV": -4.6, "upper_mark_eV": -1.1}, "Sn 5s": {"electrons_per_atom": 1.2, "centre_eV": -8.09, "lower_mark_eV": -13.2, "upper_mark_eV": -5.2}, "Sn 5p": {"electrons_per_atom": 2.1, "centre_eV": null, "lower_mark_eV": null, "upper_mark_eV": -1.9}, "Se 4p": {"electrons_per_atom": 4.6, "centre_eV": -2.23, "lower_mark_eV": -4.6, "upper_mark_eV": -0.7}}, "shares_within_0.3_eV_of_the_valence_band_top_percent": {"Se 4p": 76, "Au 5d": 9, "La 5d": 7, "La 4f": 5, "Sn 5p": 1, "the rest": 3}, "shares_within_0.3_eV_of_the_conduction_band_bottom_percent": {"Se 4p": 36, "Sn 5s": 26, "La 5d": 16, "La 4f": 12, "Sn 5p": 1, "the rest": 9}, "shares_of_the_highest_filled_state_percent": {"Se 4p": 76, "Au 5d": 9, "La 4f": 6, "La 5d": 5, "Sn 5p": 1, "the rest": 3}, "shares_of_the_lowest_empty_state_percent": {"Se 4p": 36, "Sn 5s": 29, "La 5d": 12, "La 4f": 10, "Sn 5p": 1, "the rest": 11}}, "structure": {"cell": {"a": 10.801, "c": 6.294}, "sites": [["La", "6c", 0.1347, 0.3562, 0], ["Au", "2a", 0, 0, 0.468], ["Sn", "2b", "1/3", "2/3", 0.5823], ["Se", "2b", "1/3", "2/3", 0.1869], ["Se", "6c", 0.0879, 0.5721, 0.7493], ["Se", "6c", 0.1032, 0.2688, 0.4811]], "relaxed_in": "r²SCAN+rVV10", "starting_structure": "a guess, made by putting other elements into another crystal's structure, and relaxing or resizing it with learned potentials"}, "ground_state": {"method": "r²SCAN+rVV10", "program": "our DFT code", "energy_above_hull_meV_per_atom": 0, "magnetic_order": "none"}, "notes_on_the_results": {"notes": ["Part of La 5d lies far down, among the s bands, which pull its lower mark down to −11.1 eV, and can pull its centre too, which comes out at −3.11 eV, so neither is given as a value.", "Part of Sn 5p lies far down, among the s bands, which pull its lower mark down to −12.5 eV, and can pull its centre too, which comes out at −5.35 eV, so neither is given as a value."]}, "run_times": {"this_property": ["Our DFT code, r²SCAN+rVV10 single point with density of states (24 atoms, 36 k-points, 324-point k-mesh for the density of states): 1.8 min on 16 vCPUs (AMD EPYC)."]}}